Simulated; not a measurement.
{"material": "I4/mmm Ca₂ZnN₂(001) on Pmn2₁ Ag₃PSe₄(110)", "family": "junctions of semiconductors and insulators", "design": {"substrate": "Ag3PSe4", "film": "Ca2ZnN2", "fit": 1}, "method": "One abrupt interface between two stoichiometric slabs in vacuum, at 0 K, with the film strained to the substrate. Indices are on the axes of each space group's standard setting. Each crystal was relaxed beforehand in r²SCAN+rVV10 in VASP. The learned potential PET-MAD ranked its faces and endings, and with D3 chose the arrangement, and but for magnetic metals and some other magnets set the film's thinning and inner displacements and each slab's far face, which DFT holds as they are. r²SCAN+rVV10 in our DFT code (PAW, 480 eV, dipole correction) relaxed up to 6 Å on each side of the interface, and the same atoms of each slab alone, for up to three pairs of endings. The values are those of the pair with the highest work of separation less the cost of its two cuts, which is the potential's less what the bare slabs gain in DFT. Band edges are those of the unstrained bulk crystals in HSE06, plus any spin–orbit shift from r²SCAN in VASP, lined up by the atoms' potentials in each slab's middle, and followed to the interface along any field there.", "check_against_measurements": {"summary": "The valence offsets were compared with published measurements on 103 pairs, whatever face was measured, and the conduction offsets on 40, many of them derived from measured gaps. They were 0.91 and 0.93 eV off (root mean square). Half of the valence offsets were within 0.38 eV, but 19 missed by over 1 eV, and the worst by 3.9 eV. Sorted afterwards, those with a face that is said to be made neutral by a partly filled plane, or with a warning of a field, did no better than predicting no change, and those with a gap of over 6 eV were about 1.2 eV off. The work and the dipole are unchecked. About a fifth of the library was added after this comparison: most of its magnets, ordered alloys and semimetals, every crystal of over 24 atoms, and those with Pr, Nd or a noble gas.", "properties": {"valence offset": {"bar": "missed, with a mean error in a change of 0.92 eV, against a bar of 0.35 and 1.76 for predicting no change", "least_change_taken_as_resolved": "0.95 eV"}, "conduction offset": {"bar": "missed, with a mean error in a change of 0.70 eV, against a bar of 0.35 and 1.42 for predicting no change", "least_change_taken_as_resolved": "0.95 eV"}}}, "known_limit": "Our DFT code often warns that a k-mesh, which is shifted off Γ, lacks the crystal's symmetry. For 107 bulk crystals with that warning, the HSE06 gaps were within 0.1 eV of VASP's. Its effect on the slabs is untested.", "warnings": ["Nothing tests how far the two crystals would react in time, or whether this interface could be grown. Other faces, endings or oxygen contents can give very different values."], "caution": "Some of these results are doubtful; see the notes after them.", "substrate": {"formula": "Ag3PSe4", "space_group": "Pmn2_1", "lattice_lengths_A": [7.972, 7.166, 6.817], "face": "(110)", "cells_in_the_ending": 1, "outer_planes_before_relaxing": "AgSe, AgSe at 0.4 Å, Ag at 0.9 Å, Se at 1.4 Å", "on_the_relaxed_bare_face": "each element's outermost atom lies at a depth of 0.0 Å for Se, 0.7 Å for Ag and 1.6 Å for P", "hse06_gap_eV": 1.33, "r2scan_rvv10_gap_without_spin_orbit_coupling_eV": 0.7, "spin_orbit_coupling_included": true, "bare_ionisation_energy_eV": 5.67, "bare_electron_affinity_eV": 4.35}, "film": {"formula": "Ca2ZnN2", "space_group": "I4/mmm", "lattice_lengths_A": [3.563, 3.563, 12.53], "face": "(001)", "cells_in_the_ending": 1, "outer_planes_before_relaxing": "CaN, Zn at 2.0 Å", "on_the_relaxed_bare_face": "each element's outermost atom lies at a depth of 0.0 Å for Ca, 0.2 Å for N and 2.1 Å for Zn", "note": "The lattice lengths are the unstrained crystal's, and the bare levels the strained film's.", "hse06_gap_eV": 1.6, "r2scan_rvv10_gap_without_spin_orbit_coupling_eV": 0.94, "spin_orbit_coupling_included": true, "bare_ionisation_energy_eV": 2.27, "bare_electron_affinity_eV": 0.68}, "fit": "6 cells of Ca₂ZnN₂(001) on 1 of Ag₃PSe₄(110), with [010] along [001], in 73.1 Å² and 200 atoms; the film is strained by +0.3% and −4.3% in the plane and +0.8% along its normal", "values": {"valence_offset_eV": 0.69, "conduction_offset_eV": 0.97, "work_of_separation_J_per_m2": 0.73, "shortest_distance_across_A": 2.12, "interface_dipole_eV": -2.71, "alignment": "staggered (type II), with the lower conduction edge in Ag₃PSe₄ and the higher valence edge in Ca₂ZnN₂"}, "standard_errors": {"valence_offset_eV": 0.2, "conduction_offset_eV": 0.2, "interface_dipole_eV": 0.2}, "definitions": {"valence_offset_eV": "The film's valence edge less the substrate's.", "conduction_offset_eV": "The film's conduction edge less the substrate's.", "work_of_separation_J_per_m2": "The energy to part the interface into two relaxed slabs, with the film still strained.", "shortest_distance_across_A": "The shortest distance between an atom of the substrate and one of the film.", "interface_dipole_eV": "How far joining raises the film's levels against the substrate's, from where a common vacuum level puts them.", "standard_errors": "Rough allowances for tied endings, a field in a slab, charge in r²SCAN's bands or a semimetal's gap on the k-mesh. They aren't statistical, and leave out the method's own error."}, "search": ["the learned potential PET-MAD, with D3's dispersion, relaxed 32 placings, and has a work of separation of 0.76 J/m² for this one", "Ag₃PSe₄ ends, before relaxing and in one cell of its face, in AgSe, AgSe at 0.4 Å, Ag at 0.9 Å, Se at 1.4 Å", "Ca₂ZnN₂ ends, before relaxing and in one cell of its face, in CaN, Zn at 2.0 Å"], "other_endings": [], "bonding": "shortest distance across 2.12 Å (N–Ag, the film's atom first); contacts within 1.17 times their covalent radii and 0.7 Å of both atoms' shortest: N–Ag 4.1 per nm² at 2.12–2.33 Å, Ca–Se 6.8 per nm² at 3.03–3.23 Å", "structure": {"cell_A": [[6.817, 0.0, 0.0], [0.0, 10.719, 0.0], [0.0, 0.0, 64.0]], "symbols": "Ag Se Ag Se Ag Se P Se Se P Se Ag Ag Se Se Ag Ag Se Ag Se Ag Se P Se Se P Se Ag Ag Se Se Ag Ag Se Ag Se Ag Se P Se Se P Se Ag Ag Se Se Ag Ag Se Ag Se Ag Se P Se Se P Se Ag Se Ag Se Ag Ag Se Ag Se Ag Se P Se Se P Se Ag Ag Se Se Ag Ca N Zn N Ca Ca N Zn N Ca Ca N Zn N Ca Ca N Zn N Ca Ca N Zn N Ca Ca N Zn N Ca Ca N Zn N Ca Ca N Zn N Ca Ca N Zn N Ca Ca N Zn N Ca Ca N Zn N Ca Ca N Zn N Ca Ca N Zn N Ca Ca N Zn N Ca Ca N Zn N Ca Ca N Zn N Ca Ca N Zn N Ca Ca N Zn N Ca Ca N Zn N Ca Ca N Zn N Ca Ca N Zn N Ca Ca N Zn N Ca Ca N Zn N Ca Ca N Zn N Ca", "substrate_atoms": 80, "positions_from_the_learned_potential_A": [[2.9, 6.31, 7.51], [0.47, 5.77, 6.76], [6.38, 7.87, 7.93], [3.99, 8.66, 7.27], [2.72, 2.29, 9.19], [0.54, 2.45, 7.83], [6.55, 4.45, 8.37], [4.33, 4.18, 8.11], [1.1, 9.4, 9.35], [3.3, 9.14, 9.31], [4.27, 0.36, 9.85], [0.04, 1.09, 9.92], [3.01, 5.15, 10.21], [0.38, 5.08, 10.43], [4.01, 7.59, 10.77], [6.68, 7.7, 10.95], [3.41, 1.38, 12.11], [0.72, 1.13, 12.39], [6.42, 3.47, 12.49], [3.88, 3.96, 12.49], [3.01, 8.35, 13.02], [0.47, 8.4, 13.51], [6.6, 10.5, 13.89], [4.38, 10.47, 13.93], [0.98, 4.59, 14.5], [3.2, 4.56, 14.54], [3.88, 6.66, 14.92], [6.42, 6.71, 15.41], [3.01, 0.87, 15.94], [0.47, 0.38, 15.94], [4.13, 3.21, 16.04], [6.81, 2.96, 16.32], [3.41, 7.31, 17.44], [0.72, 7.06, 17.72], [6.42, 9.4, 17.82], [3.88, 9.89, 17.82], [3.01, 3.56, 18.35], [0.47, 3.61, 18.84], [6.6, 5.71, 19.22], [4.38, 5.68, 19.26], [0.98, 10.52, 19.83], [3.2, 10.49, 19.87], [3.88, 1.87, 20.25], [6.42, 1.92, 20.73], [3.01, 6.8, 21.27], [0.47, 6.31, 21.27], [4.13, 9.14, 21.37], [6.81, 8.89, 21.65], [3.41, 2.52, 22.77], [0.72, 2.27, 23.05], [6.42, 4.61, 23.15], [3.88, 5.1, 23.15], [3.01, 9.49, 23.68], [0.47, 9.54, 24.17], [6.6, 0.92, 24.55], [4.38, 0.89, 24.58], [0.98, 5.73, 25.16], [3.2, 5.7, 25.2], [3.88, 7.8, 25.58], [6.42, 7.85, 26.06], [0.47, 1.52, 26.6], [3.01, 2.01, 26.6], [4.13, 4.35, 26.7], [6.81, 4.1, 26.97], [3.34, 8.41, 28.06], [0.69, 8.11, 28.44], [6.46, 10.49, 28.57], [3.89, 0.23, 28.34], [2.97, 4.43, 29.03], [0.42, 4.61, 29.59], [6.58, 6.73, 29.92], [4.32, 6.73, 29.78], [1.01, 1.16, 30.43], [3.29, 0.9, 30.35], [4.14, 2.87, 30.86], [0.15, 3.29, 31.92], [3.76, 6.91, 32.18], [0.23, 7.06, 32.12], [3.81, 10.33, 32.06], [6.81, 10.07, 32.02], [0.26, 10.33, 57.24], [1.96, 8.55, 56.97], [1.96, 8.55, 55.14], [1.97, 8.54, 53.33], [0.26, 10.33, 53.11], [1.96, 8.55, 50.92], [3.67, 6.76, 50.7], [0.26, 10.33, 48.87], [0.26, 10.33, 47.04], [1.96, 8.55, 46.82], [0.26, 10.33, 44.61], [1.96, 8.55, 44.38], [1.97, 8.55, 42.56], [1.97, 8.55, 40.73], [0.26, 10.33, 40.5], [1.96, 8.55, 38.32], [3.67, 6.76, 37.95], [0.27, 10.37, 36.17], [0.28, 10.39, 34.33], [1.99, 8.62, 34.13], [0.26, 6.76, 57.24], [1.96, 4.97, 56.97], [1.96, 4.97, 55.14], [1.97, 4.97, 53.33], [0.26, 6.76, 53.11], [1.96, 4.97, 50.92], [3.67, 3.19, 50.7], [0.26, 6.76, 48.87], [0.26, 6.76, 47.04], [1.96, 4.97, 46.82], [0.26, 6.76, 44.61], [1.96, 4.97, 44.38], [1.97, 4.97, 42.56], [1.97, 4.97, 40.73], [0.26, 6.76, 40.5], [1.97, 4.96, 38.28], [3.67, 3.18, 38.16], [0.29, 6.76, 36.42], [0.3, 6.75, 34.64], [1.98, 4.96, 34.01], [0.26, 3.19, 57.24], [1.96, 1.4, 56.97], [1.96, 1.4, 55.14], [1.97, 1.4, 53.33], [0.26, 3.19, 53.11], [1.96, 1.4, 50.92], [3.67, 10.33, 50.7], [0.26, 3.19, 48.87], [0.26, 3.19, 47.04], [1.96, 1.4, 46.82], [0.26, 3.19, 44.61], [1.96, 1.4, 44.38], [1.97, 1.4, 42.56], [1.97, 1.4, 40.73], [0.26, 3.19, 40.5], [1.97, 1.41, 38.29], [3.67, 10.35, 38.26], [0.27, 3.18, 36.03], [0.26, 3.18, 34.16], [2.03, 1.39, 33.92], [3.67, 10.33, 57.24], [5.37, 8.55, 56.97], [5.37, 8.55, 55.14], [5.37, 8.54, 53.33], [3.67, 10.33, 53.11], [5.37, 8.55, 50.92], [0.26, 6.76, 50.7], [3.67, 10.33, 48.87], [3.67, 10.33, 47.04], [5.37, 8.55, 46.82], [3.67, 10.33, 44.61], [5.37, 8.55, 44.38], [5.37, 8.55, 42.56], [5.37, 8.55, 40.73], [3.67, 10.33, 40.5], [5.38, 8.55, 38.32], [0.26, 6.76, 38.22], [3.68, 10.31, 36.46], [3.7, 10.26, 34.69], [5.42, 8.55, 34.27], [3.67, 6.76, 57.24], [5.37, 4.97, 56.97], [5.37, 4.97, 55.14], [5.37, 4.97, 53.33], [3.67, 6.76, 53.11], [5.37, 4.97, 50.92], [0.26, 3.19, 50.7], [3.67, 6.76, 48.87], [3.67, 6.76, 47.04], [5.37, 4.97, 46.82], [3.67, 6.76, 44.61], [5.37, 4.97, 44.38], [5.37, 4.97, 42.56], [5.37, 4.97, 40.73], [3.67, 6.76, 40.5], [5.37, 4.96, 38.28], [0.26, 3.19, 37.86], [3.65, 6.76, 36.13], [3.67, 6.76, 34.29], [5.38, 4.98, 34.08], [3.67, 3.19, 57.24], [5.37, 1.4, 56.97], [5.37, 1.4, 55.14], [5.37, 1.4, 53.33], [3.67, 3.19, 53.11], [5.37, 1.4, 50.92], [0.26, 10.33, 50.7], [3.67, 3.19, 48.87], [3.67, 3.19, 47.04], [5.37, 1.4, 46.82], [3.67, 3.19, 44.61], [5.37, 1.4, 44.38], [5.37, 1.4, 42.56], [5.37, 1.4, 40.73], [3.67, 3.19, 40.5], [5.38, 1.41, 38.29], [0.26, 10.33, 38.0], [3.66, 3.19, 36.33], [3.66, 3.23, 34.53], [5.28, 1.41, 34.04]], "relaxed_positions_A": [[2.9, 6.31, 7.51], [0.47, 5.77, 6.76], [6.38, 7.87, 7.93], [3.99, 8.66, 7.27], [2.72, 2.29, 9.19], [0.54, 2.45, 7.83], [6.55, 4.45, 8.37], [4.33, 4.18, 8.11], [1.1, 9.4, 9.35], [3.3, 9.14, 9.31], [4.27, 0.36, 9.85], [0.04, 1.09, 9.92], [3.01, 5.15, 10.21], [0.38, 5.08, 10.43], [4.01, 7.59, 10.77], [6.68, 7.7, 10.95], [3.41, 1.38, 12.11], [0.72, 1.13, 12.39], [6.42, 3.47, 12.49], [3.88, 3.96, 12.49], [3.01, 8.35, 13.02], [0.47, 8.4, 13.51], [6.6, 10.5, 13.89], [4.38, 10.47, 13.93], [0.98, 4.59, 14.5], [3.2, 4.56, 14.54], [3.88, 6.66, 14.92], [6.42, 6.71, 15.41], [3.01, 0.87, 15.94], [0.47, 0.38, 15.94], [4.13, 3.21, 16.04], [6.81, 2.96, 16.32], [3.41, 7.31, 17.44], [0.72, 7.06, 17.72], [6.42, 9.4, 17.82], [3.88, 9.89, 17.82], [3.01, 3.56, 18.35], [0.47, 3.61, 18.84], [6.6, 5.71, 19.22], [4.38, 5.68, 19.26], [0.98, 10.52, 19.83], [3.2, 10.49, 19.87], [3.88, 1.87, 20.25], [6.42, 1.92, 20.73], [3.01, 6.8, 21.27], [0.47, 6.31, 21.27], [4.13, 9.14, 21.37], [6.81, 8.89, 21.65], [3.41, 2.52, 22.77], [0.72, 2.27, 23.05], [6.42, 4.61, 23.15], [3.88, 5.1, 23.15], [3.01, 9.49, 23.68], [0.47, 9.54, 24.17], [6.6, 0.92, 24.55], [4.38, 0.89, 24.58], [0.98, 5.73, 25.16], [3.2, 5.7, 25.2], [3.88, 7.8, 25.58], [6.42, 7.85, 26.06], [0.47, 1.52, 26.6], [3.01, 2.01, 26.6], [4.13, 4.35, 26.7], [6.81, 4.1, 26.97], [3.29, 8.43, 28.05], [0.67, 8.13, 28.44], [6.45, 10.53, 28.59], [3.89, 0.22, 28.31], [2.97, 4.48, 29.06], [0.42, 4.61, 29.56], [6.58, 6.74, 29.92], [4.32, 6.76, 29.78], [1.02, 1.17, 30.42], [3.29, 0.9, 30.35], [4.17, 2.87, 30.81], [0.14, 3.29, 31.94], [3.77, 6.9, 32.19], [0.25, 7.05, 32.13], [3.81, 10.36, 32.11], [6.79, 10.1, 32.04], [0.26, 10.34, 57.26], [1.96, 8.56, 56.99], [1.97, 8.56, 55.16], [1.97, 8.55, 53.35], [0.26, 10.34, 53.13], [1.97, 8.55, 50.94], [3.67, 6.77, 50.72], [0.26, 10.34, 48.89], [0.26, 10.34, 47.06], [1.97, 8.55, 46.84], [0.26, 10.34, 44.63], [1.97, 8.55, 44.4], [1.97, 8.55, 42.58], [1.97, 8.55, 40.75], [0.26, 10.34, 40.52], [1.96, 8.56, 38.33], [3.67, 6.77, 37.96], [0.27, 10.38, 36.17], [0.31, 10.38, 34.33], [2.0, 8.61, 34.14], [0.26, 6.77, 57.26], [1.96, 4.98, 56.99], [1.97, 4.98, 55.16], [1.97, 4.98, 53.35], [0.26, 6.77, 53.13], [1.97, 4.98, 50.94], [3.67, 3.19, 50.72], [0.26, 6.77, 48.89], [0.26, 6.77, 47.06], [1.97, 4.98, 46.84], [0.26, 6.77, 44.63], [1.97, 4.98, 44.4], [1.97, 4.98, 42.58], [1.97, 4.98, 40.75], [0.26, 6.77, 40.52], [1.97, 4.97, 38.31], [3.67, 3.19, 38.17], [0.31, 6.77, 36.42], [0.32, 6.74, 34.63], [1.98, 4.97, 34.02], [0.26, 3.2, 57.26], [1.96, 1.41, 56.99], [1.97, 1.41, 55.16], [1.97, 1.41, 53.35], [0.26, 3.19, 53.13], [1.97, 1.41, 50.94], [3.67, 10.34, 50.72], [0.26, 3.19, 48.89], [0.26, 3.2, 47.06], [1.97, 1.41, 46.84], [0.26, 3.19, 44.63], [1.97, 1.41, 44.4], [1.97, 1.41, 42.58], [1.97, 1.41, 40.75], [0.26, 3.19, 40.52], [1.97, 1.41, 38.31], [3.67, 10.36, 38.24], [0.27, 3.18, 36.04], [0.27, 3.17, 34.16], [2.03, 1.39, 33.95], [3.67, 10.34, 57.26], [5.37, 8.56, 56.99], [5.37, 8.56, 55.16], [5.38, 8.55, 53.35], [3.67, 10.34, 53.13], [5.37, 8.55, 50.94], [0.26, 6.77, 50.72], [3.67, 10.34, 48.89], [3.67, 10.34, 47.06], [5.37, 8.55, 46.84], [3.67, 10.34, 44.63], [5.37, 8.55, 44.4], [5.38, 8.55, 42.58], [5.38, 8.55, 40.75], [3.67, 10.34, 40.52], [5.38, 8.56, 38.34], [0.26, 6.76, 38.22], [3.69, 10.31, 36.44], [3.72, 10.23, 34.67], [5.43, 8.53, 34.28], [3.67, 6.77, 57.26], [5.37, 4.98, 56.99], [5.37, 4.98, 55.16], [5.38, 4.98, 53.35], [3.67, 6.77, 53.13], [5.37, 4.98, 50.94], [0.26, 3.19, 50.72], [3.67, 6.77, 48.89], [3.67, 6.77, 47.06], [5.37, 4.98, 46.84], [3.67, 6.77, 44.63], [5.37, 4.98, 44.4], [5.38, 4.98, 42.58], [5.38, 4.98, 40.75], [3.67, 6.77, 40.52], [5.37, 4.97, 38.3], [0.26, 3.2, 37.87], [3.64, 6.76, 36.15], [3.69, 6.75, 34.3], [5.39, 4.98, 34.08], [3.67, 3.2, 57.26], [5.37, 1.41, 56.99], [5.37, 1.41, 55.16], [5.38, 1.41, 53.35], [3.67, 3.19, 53.13], [5.37, 1.41, 50.94], [0.26, 10.34, 50.72], [3.67, 3.19, 48.89], [3.67, 3.2, 47.06], [5.37, 1.41, 46.84], [3.67, 3.19, 44.63], [5.37, 1.41, 44.4], [5.38, 1.41, 42.58], [5.38, 1.41, 40.75], [3.67, 3.19, 40.52], [5.37, 1.42, 38.31], [0.26, 10.34, 38.0], [3.66, 3.2, 36.34], [3.67, 3.21, 34.54], [5.3, 1.41, 34.06]], "largest_force_eV_per_A": 0.058}, "notes_on_the_results": {"warnings": ["Alone, the slab of Ca₂ZnN₂ has states deep in its gap, as a face that isn't fully reconstructed does. Its bare levels, the dipole and the work may therefore be far from a real surface's, and so may the line-up where the crystals hardly bond.", "In r²SCAN's narrower gaps the two crystals' bands overlap, so charge that passes between them may make the offsets too small.", "The joined cell has rearranged, moving an atom of Ag in Ag₃PSe₄ by 1.3 Å, and another search could end elsewhere.", "Alone, the slab of Ag₃PSe₄ has rearranged, moving an atom of Ag by 1.6 Å. Its bare levels are that slab's, and the work is measured against it."]}, "run_times": ["structure search with the learned potential PET-MAD and D3 (200 atoms): 316 s on 16 vCPUs (AMD EPYC).", "r²SCAN+rVV10 potentials and edges of a bulk crystal in our DFT code, 2 runs (5 to 16 atoms): 7 to 12 s each on 16 vCPUs (AMD EPYC, Intel Xeon).", "HSE06 band edges of a bulk crystal in our DFT code, 2 runs (5 to 16 atoms): 6 to 16 s each on 16 vCPUs (AMD EPYC).", "r²SCAN+rVV10 relaxation of a slab in our DFT code, 3 runs (80 to 200 atoms): 124 to 2,303 s each on 16 vCPUs (AMD EPYC, Intel Xeon).", "r²SCAN+rVV10 single point of a slab in our DFT code, 3 runs (80 to 200 atoms): 72 to 794 s each on 16 vCPUs (AMD EPYC, Intel Xeon)."]}